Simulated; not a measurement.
{"material": "Fm-3m Ba₂MgWO₆(110) on Cmc2₁ BaMgF₄(010)", "family": "junctions of semiconductors and insulators", "design": {"substrate": "BaMgF4", "film": "Ba2MgWO6", "fit": 1}, "method": "One abrupt interface between two stoichiometric slabs in vacuum, at 0 K, with the film strained to the substrate. Indices are on the axes of each space group's standard setting. Each crystal was relaxed beforehand in r²SCAN+rVV10 in VASP. The learned potential PET-MAD ranked its faces and endings, and with D3 chose the arrangement, and but for magnetic metals and some other magnets set the film's thinning and inner displacements and each slab's far face, which DFT holds as they are. r²SCAN+rVV10 in our DFT code (PAW, 480 eV, dipole correction) relaxed up to 6 Å on each side of the interface, and the same atoms of each slab alone, for up to three pairs of endings. The values are those of the pair with the highest work of separation less the cost of its two cuts, which is the potential's less what the bare slabs gain in DFT. Band edges are those of the unstrained bulk crystals in HSE06, plus any spin–orbit shift from r²SCAN in VASP, lined up by the atoms' potentials in each slab's middle, and followed to the interface along any field there.", "check_against_measurements": {"summary": "The valence offsets were compared with published measurements on 103 pairs, whatever face was measured, and the conduction offsets on 40, many of them derived from measured gaps. They were 0.91 and 0.93 eV off (root mean square). Half of the valence offsets were within 0.38 eV, but 19 missed by over 1 eV, and the worst by 3.9 eV. Sorted afterwards, those with a face that is said to be made neutral by a partly filled plane, or with a warning of a field, did no better than predicting no change, and those with a gap of over 6 eV were about 1.2 eV off. The work and the dipole are unchecked. About a fifth of the library was added after this comparison: most of its magnets, ordered alloys and semimetals, every crystal of over 24 atoms, and those with Pr, Nd or a noble gas.", "properties": {"valence offset": {"bar": "missed, with a mean error in a change of 0.92 eV, against a bar of 0.35 and 1.76 for predicting no change", "least_change_taken_as_resolved": "0.95 eV"}, "conduction offset": {"bar": "missed, with a mean error in a change of 0.70 eV, against a bar of 0.35 and 1.42 for predicting no change", "least_change_taken_as_resolved": "0.95 eV"}}}, "known_limit": "Our DFT code often warns that a k-mesh, which is shifted off Γ, lacks the crystal's symmetry. For 107 bulk crystals with that warning, the HSE06 gaps were within 0.1 eV of VASP's. Its effect on the slabs is untested.", "warnings": ["Nothing tests how far the two crystals would react in time, or whether this interface could be grown. Other faces, endings or oxygen contents can give very different values."], "caution": "Some of these results are doubtful; see the notes after them.", "substrate": {"formula": "BaMgF4", "space_group": "Cmc2_1", "lattice_lengths_A": [4.108, 14.245, 5.765], "face": "(010)", "cells_in_the_ending": 1, "outer_planes_before_relaxing": "F, F at 0.4 Å, Ba at 0.7 Å, MgF at 1.6 Å", "on_the_relaxed_bare_face": "each element's outermost atom lies at a depth of 0.0 Å for F, 0.9 Å for Ba and 1.4 Å for Mg", "hse06_gap_eV": 9.46, "r2scan_rvv10_gap_without_spin_orbit_coupling_eV": 8.11, "spin_orbit_coupling_included": true, "bare_ionisation_energy_eV": 10.07, "bare_electron_affinity_eV": 0.61}, "film": {"formula": "Ba2MgWO6", "space_group": "Fm-3m", "lattice_lengths_A": [8.076, 8.076, 8.076], "face": "(110)", "cells_in_the_ending": 1, "outer_planes_before_relaxing": "O₂, Ba₂MgWO₂ at 1.4 Å, O₄ at 2.8 Å (the cut goes through a plane of O₄, and leaves it partly filled, with O₂)", "on_the_relaxed_bare_face": "each element's outermost atom lies at a depth of 0.0 Å for O, 1.1 Å for W, 1.3 Å for Ba and 1.6 Å for Mg", "note": "The lattice lengths are the unstrained crystal's, and the bare levels the strained film's.", "hse06_gap_eV": 4.29, "r2scan_rvv10_gap_without_spin_orbit_coupling_eV": 3.31, "spin_orbit_coupling_included": true, "bare_ionisation_energy_eV": 7.04, "bare_electron_affinity_eV": 2.75}, "fit": "1 cell of Ba₂MgWO₆(110) on 2 of BaMgF₄(010), with [1-10] along [001], in 47.4 Å² and 142 atoms; the film is strained by +1.8% and +0.9% in the plane and −0.6% along its normal", "values": {"valence_offset_eV": 3.39, "conduction_offset_eV": -1.79, "work_of_separation_J_per_m2": 0.78, "shortest_distance_across_A": 2.53, "interface_dipole_eV": 0.35, "alignment": "straddling (type I), with the lower conduction edge in Ba₂MgWO₆ and the higher valence edge in Ba₂MgWO₆"}, "standard_errors": {}, "definitions": {"valence_offset_eV": "The film's valence edge less the substrate's.", "conduction_offset_eV": "The film's conduction edge less the substrate's.", "work_of_separation_J_per_m2": "The energy to part the interface into two relaxed slabs, with the film still strained.", "shortest_distance_across_A": "The shortest distance between an atom of the substrate and one of the film.", "interface_dipole_eV": "How far joining raises the film's levels against the substrate's, from where a common vacuum level puts them."}, "search": ["the learned potential PET-MAD, with D3's dispersion, relaxed 32 placings, and has a work of separation of 0.85 J/m² for this one", "BaMgF₄ ends, before relaxing and in one cell of its face, in F, F at 0.4 Å, Ba at 0.7 Å, MgF at 1.6 Å", "Ba₂MgWO₆ ends, before relaxing and in one cell of its face, in O₂, Ba₂MgWO₂ at 1.4 Å, O₄ at 2.8 Å (the cut goes through a plane of O₄, and leaves it partly filled, with O₂)"], "other_endings": [], "bonding": "shortest distance across 2.53 Å (O–Ba, the film's atom first); contacts within 1.17 times their covalent radii and 0.7 Å of both atoms' shortest: O–Ba 4.2 per nm² at 2.53–2.59 Å, Ba–F 4.2 per nm² at 2.80–2.81 Å", "structure": {"cell_A": [[0.0, 5.765, 0.0], [-8.217, 0.0, 0.0], [0.0, 0.0, 56.0]], "symbols": "F F Ba Mg F F F F Mg Ba F F F F Ba Mg F F F F Mg Ba F F F F Ba Mg F F F F Mg Ba F F F F Ba Mg F F F F Mg Ba F F F F Ba Mg F F F F Mg Ba F F F F Ba Mg F F F F Mg Ba F F O O Ba Ba Mg W O O O O O O Ba Ba Mg W O O O O O O Ba Ba Mg W O O O O O O Ba Ba Mg W O O O O O O Ba Ba Mg W O O O O O O Ba Ba Mg W O O O O O O Ba Ba Mg W O O O O", "substrate_atoms": 72, "positions_from_the_learned_potential_A": [[-2.05, 4.31, 7.58], [-2.05, 1.43, 7.95], [-4.11, 2.89, 8.44], [-2.05, 5.61, 9.02], [-4.11, 5.57, 9.19], [-2.05, 3.89, 10.1], [-2.05, 0.96, 10.65], [-4.11, 2.66, 11.48], [-2.05, 2.69, 11.62], [-4.11, 5.75, 12.45], [-2.05, 4.2, 12.81], [-2.05, 1.51, 13.18], [-4.11, 4.4, 14.7], [-0.0, 1.32, 15.07], [-2.05, 2.87, 15.42], [-4.11, 5.57, 16.25], [-2.05, 5.54, 16.37], [-4.11, 3.82, 17.18], [-4.11, 0.94, 17.82], [-2.05, 2.66, 18.62], [-4.11, 2.69, 18.74], [-2.05, 5.75, 19.57], [-4.11, 4.2, 19.93], [-0.0, 1.51, 20.3], [-2.05, 4.4, 21.82], [-2.05, 1.32, 22.19], [-4.11, 2.87, 22.54], [-2.0, 5.58, 23.36], [-4.11, 5.56, 23.51], [-1.99, 3.91, 24.43], [-1.95, 0.98, 24.91], [-8.22, 2.67, 25.99], [-2.07, 2.66, 25.97], [-0.0, 5.59, 26.71], [-2.26, 4.15, 27.18], [-2.42, 1.45, 27.46], [-6.16, 4.31, 7.58], [-6.16, 1.43, 7.95], [-0.0, 2.89, 8.44], [-6.16, 5.61, 9.02], [-0.0, 5.57, 9.19], [-6.16, 3.89, 10.1], [-6.16, 0.96, 10.65], [-8.22, 2.66, 11.48], [-6.16, 2.69, 11.62], [-8.22, 5.75, 12.45], [-6.16, 4.2, 12.81], [-6.16, 1.51, 13.18], [-8.22, 4.4, 14.7], [-4.11, 1.32, 15.07], [-6.16, 2.87, 15.42], [-8.22, 5.57, 16.25], [-6.16, 5.54, 16.37], [-8.22, 3.82, 17.18], [-8.22, 0.94, 17.82], [-6.16, 2.66, 18.62], [-8.22, 2.69, 18.74], [-6.16, 5.75, 19.57], [-8.22, 4.2, 19.93], [-4.11, 1.51, 20.3], [-6.16, 4.4, 21.82], [-6.16, 1.32, 22.19], [-0.0, 2.86, 22.53], [-6.22, 5.58, 23.36], [-0.0, 5.54, 23.4], [-6.22, 3.91, 24.43], [-6.27, 0.99, 24.91], [-4.11, 2.64, 25.53], [-6.15, 2.66, 25.98], [-4.11, 5.64, 26.25], [-5.95, 4.15, 27.18], [-5.79, 1.45, 27.46], [-8.21, 4.14, 48.42], [-8.21, 1.19, 48.42], [-1.83, 2.67, 47.15], [-6.36, 2.67, 47.15], [-4.1, 5.55, 46.85], [-8.21, 5.55, 47.32], [-6.19, 5.55, 47.16], [-2.01, 5.55, 47.16], [-8.21, 1.17, 45.78], [-8.21, 4.17, 45.77], [-4.1, 1.35, 45.74], [-4.09, 3.98, 45.74], [-6.24, 5.55, 44.36], [-1.96, 5.55, 44.36], [-8.21, 2.67, 44.33], [-4.1, 2.67, 44.3], [-2.17, 2.66, 44.32], [-6.03, 2.67, 44.32], [-4.09, 4.04, 42.97], [-4.1, 1.3, 42.97], [-8.22, 4.18, 42.86], [-8.2, 1.15, 42.86], [-2.04, 2.67, 41.49], [-6.16, 2.67, 41.49], [-4.1, 5.55, 41.49], [-8.21, 5.55, 41.49], [-6.27, 5.56, 41.49], [-1.93, 5.54, 41.49], [-8.2, 1.16, 40.13], [-8.21, 4.18, 40.13], [-4.11, 1.3, 40.02], [-4.09, 4.04, 40.02], [-6.15, 5.55, 38.66], [-2.05, 5.55, 38.66], [-8.21, 2.67, 38.66], [-4.1, 2.67, 38.65], [-2.16, 2.68, 38.65], [-6.03, 2.66, 38.66], [-4.09, 4.04, 37.29], [-4.1, 1.3, 37.29], [-8.22, 4.18, 37.18], [-8.2, 1.15, 37.18], [-2.04, 2.67, 35.82], [-6.16, 2.67, 35.82], [-4.1, 5.55, 35.82], [-8.21, 5.55, 35.82], [-6.27, 5.56, 35.82], [-1.93, 5.54, 35.82], [-8.2, 1.16, 34.45], [-8.21, 4.18, 34.45], [-4.1, 1.28, 34.31], [-4.1, 4.05, 34.32], [-6.19, 5.55, 32.98], [-2.0, 5.55, 32.98], [-8.21, 2.67, 32.95], [-4.1, 2.67, 32.97], [-2.17, 2.67, 32.99], [-6.03, 2.67, 33.0], [-4.1, 3.98, 31.55], [-4.11, 1.36, 31.55], [-8.21, 4.17, 31.56], [-8.21, 1.17, 31.55], [-1.91, 2.66, 29.89], [-6.29, 2.66, 29.88], [-4.09, 5.55, 30.47], [-8.2, 5.54, 30.16], [-6.2, 5.54, 30.22], [-2.0, 5.54, 30.22], [-8.21, 1.14, 28.91], [-8.21, 4.2, 28.9]], "relaxed_positions_A": [[-2.05, 4.31, 7.58], [-2.05, 1.43, 7.95], [-4.11, 2.89, 8.44], [-2.05, 5.61, 9.02], [-4.11, 5.57, 9.19], [-2.05, 3.89, 10.1], [-2.05, 0.96, 10.65], [-4.11, 2.66, 11.48], [-2.05, 2.69, 11.62], [-4.11, 5.75, 12.45], [-2.05, 4.2, 12.81], [-2.05, 1.51, 13.18], [-4.11, 4.4, 14.7], [0.0, 1.32, 15.07], [-2.05, 2.87, 15.42], [-4.11, 5.57, 16.25], [-2.05, 5.54, 16.37], [-4.11, 3.82, 17.18], [-4.11, 0.94, 17.82], [-2.05, 2.66, 18.62], [-4.11, 2.69, 18.74], [-2.05, 5.75, 19.57], [-4.11, 4.2, 19.93], [0.0, 1.51, 20.3], [-2.05, 4.4, 21.82], [-2.05, 1.32, 22.19], [-4.11, 2.87, 22.58], [-2.0, 5.58, 23.36], [-4.11, 5.56, 23.51], [-1.99, 3.89, 24.4], [-1.94, 0.98, 24.91], [-8.22, 2.68, 25.95], [-2.06, 2.67, 25.97], [-0.0, 5.61, 26.74], [-2.25, 4.18, 27.14], [-2.42, 1.47, 27.46], [-6.16, 4.31, 7.58], [-6.16, 1.43, 7.95], [-0.0, 2.89, 8.44], [-6.16, 5.61, 9.02], [-0.0, 5.57, 9.19], [-6.16, 3.89, 10.1], [-6.16, 0.96, 10.65], [-8.22, 2.66, 11.48], [-6.16, 2.69, 11.62], [-8.22, 5.75, 12.45], [-6.16, 4.2, 12.81], [-6.16, 1.51, 13.18], [-8.22, 4.4, 14.7], [-4.11, 1.32, 15.07], [-6.16, 2.87, 15.42], [-8.22, 5.57, 16.25], [-6.16, 5.54, 16.37], [-8.22, 3.82, 17.18], [-8.22, 0.94, 17.82], [-6.16, 2.66, 18.62], [-8.22, 2.69, 18.74], [-6.16, 5.75, 19.57], [-8.22, 4.2, 19.93], [-4.11, 1.51, 20.3], [-6.16, 4.4, 21.82], [-6.16, 1.32, 22.19], [-0.0, 2.85, 22.57], [-6.22, 5.58, 23.36], [0.0, 5.54, 23.38], [-6.22, 3.89, 24.39], [-6.27, 0.98, 24.91], [-4.11, 2.64, 25.5], [-6.15, 2.67, 25.97], [-4.11, 5.67, 26.26], [-5.96, 4.18, 27.14], [-5.79, 1.47, 27.46], [-8.21, 4.12, 48.43], [-8.21, 1.18, 48.43], [-1.84, 2.66, 47.16], [-6.36, 2.65, 47.16], [-4.1, 5.54, 46.86], [-8.21, 5.54, 47.33], [-6.19, 5.53, 47.17], [-2.01, 5.54, 47.17], [-8.21, 1.15, 45.79], [-8.21, 4.16, 45.78], [-4.1, 1.34, 45.75], [-4.1, 3.97, 45.75], [-6.24, 5.54, 44.37], [-1.96, 5.54, 44.37], [-8.21, 2.66, 44.34], [-4.1, 2.66, 44.31], [-2.17, 2.65, 44.33], [-6.03, 2.66, 44.33], [-4.1, 4.03, 42.98], [-4.11, 1.29, 42.98], [-8.22, 4.17, 42.87], [-8.2, 1.14, 42.87], [-2.04, 2.65, 41.5], [-6.16, 2.66, 41.5], [-4.1, 5.54, 41.5], [-8.21, 5.54, 41.5], [-6.27, 5.55, 41.5], [-1.93, 5.52, 41.5], [-8.2, 1.14, 40.14], [-8.21, 4.17, 40.14], [-4.11, 1.29, 40.03], [-4.09, 4.02, 40.03], [-6.15, 5.54, 38.66], [-2.05, 5.54, 38.67], [-8.21, 2.66, 38.66], [-4.1, 2.66, 38.66], [-2.16, 2.67, 38.66], [-6.04, 2.64, 38.66], [-4.1, 4.03, 37.3], [-4.11, 1.29, 37.3], [-8.22, 4.17, 37.19], [-8.2, 1.14, 37.19], [-2.04, 2.65, 35.83], [-6.16, 2.66, 35.83], [-4.1, 5.54, 35.83], [-8.21, 5.54, 35.83], [-6.27, 5.55, 35.82], [-1.93, 5.52, 35.83], [-8.2, 1.14, 34.46], [-8.21, 4.17, 34.46], [-4.1, 1.27, 34.31], [-4.1, 4.04, 34.31], [-6.2, 5.54, 32.99], [-2.0, 5.54, 32.99], [-8.21, 2.65, 32.97], [-4.1, 2.66, 32.98], [-2.17, 2.65, 32.99], [-6.03, 2.65, 32.99], [-4.1, 3.97, 31.55], [-4.1, 1.34, 31.55], [-8.21, 4.15, 31.56], [-8.21, 1.15, 31.56], [-1.92, 2.65, 29.96], [-6.28, 2.65, 29.95], [-4.1, 5.54, 30.47], [-8.21, 5.53, 30.17], [-6.2, 5.53, 30.22], [-2.0, 5.53, 30.22], [-8.21, 1.13, 28.92], [-8.21, 4.19, 28.9]], "largest_force_eV_per_A": 0.035}, "notes_on_the_results": {"warnings": ["Ba₂MgWO₆'s bare levels, and so the dipole, are those of its partly filled plane, and may be far from a real surface's. So may the line-up, where the crystals hardly bond."]}, "run_times": ["structure search with the learned potential PET-MAD and D3 (142 atoms): 211 s on 16 vCPUs (AMD EPYC).", "r²SCAN+rVV10 potentials and edges of a bulk crystal in our DFT code, 2 runs (10 to 12 atoms): 6 to 14 s each on 16 vCPUs (AMD EPYC).", "HSE06 band edges of a bulk crystal in our DFT code, 2 runs (10 to 12 atoms): 13 to 14 s each on 16 vCPUs (AMD EPYC).", "r²SCAN+rVV10 relaxation of a slab in our DFT code, 3 runs (70 to 142 atoms): 63 to 491 s each on 16 vCPUs (AMD EPYC).", "r²SCAN+rVV10 single point of a slab in our DFT code, 3 runs (70 to 142 atoms): 39 to 227 s each on 16 vCPUs (AMD EPYC)."]}